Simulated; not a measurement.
{"property": "nucleation of a metal on a surface: a small cluster, flat against heaped", "metal": "Cu", "atoms": 3, "substrate": "Si(100)-(2×1), with one Cl on each dimer atom", "series": ["Cu clusters on Si(100)-(2×1), with one Cl on each dimer atom, by the number of atoms", "Clusters of 3 atoms on Si(100)-(2×1), with one Cl on each dimer atom, by the metal", "Clusters of 3 Cu atoms, by the substrate"], "slab": "The slab was cut from the bulk crystal, with 7 atomic layers and an H-capped back. The lowest 2 layers and their H are held. Its cell has 80 atoms.", "method": "Plane-wave PAW DFT, with a dipole correction, a 2×2 k-mesh shifted off Γ and 0.03 eV of Gaussian smearing, from which the energies are extrapolated to none. r²SCAN+rVV10 (cutoff 510 eV) chose the structures. PBEsol (510 eV) and rev-vdW-DF2 (510 eV) relaxed those again wherever they give a value, with no wider search. All are on r²SCAN+rVV10's lattice. In the DFT code each final energy had a search for lower electronic states with collinear spins, which doesn't try every magnetic order. There is no spin–orbit, zero-point or thermal term, and no vibrations were calculated. The free atom is in each method's lowest state, which needn't be the real atom's.", "search": "The learned potentials PET-MAD-S v1.6.0 and PET-OMat-S v1.0.0 (with D3) and a third one relaxed 474 random, grown and altered starts, some of them as deep as the lone adatom, and any that split or came within 4.3 Å of its periodic image was dropped. r²SCAN+rVV10 at 450 eV on a 1×1 k-mesh shifted off Γ began to relax 44 of their low structures, and went on with 13, of which 5 had the full settings. A potential also chose some of the relaxations' steps, but every structure here ends on DFT's own forces (at most 0.06 eV/Å, or 0.08 in the other relaxed methods). The lone adatom was relaxed from a structure that another search had found.", "definitions": "A cluster is heaped if an atom sits on top of others, or stands over 1.2 Å above one and clearly further from the slab, so an upright one counts. Any other is called flat, and can be tilted, puckered or even three-dimensional. Either may be a saddle. One under which a bond of the slab has parted counts apart, as reacted. Reactions, alloying and defects weren't searched for. But for their difference, the energies are of the lower of flat and heaped, and a positive binding is a gain.", "known_errors": "This method missed our own marks against measurements. In r²SCAN+rVV10, dimers' binding on metals had a median error of 47% (0.09 eV; always guessing the measured median gives 34%), too strong in 6 of 14, with the right sign in 10 of 11 changes over 0.1 eV. Lone atoms' binding, nearly all on metals, had a median error of 26% (0.53 eV; always guessing the measured median gives 15%), too strong in 21 of 26, with the right sign in 48 of 62 changes over 0.1 eV. Whether the flat cluster of six is the lower gave the observed wetting in 50 of 59 pairs, and wrongly said 'wets' in 9 and 'does not wet' in 0, while guessing that metals alone are wetted gets 50. No nitride, silica or passivated face was among these. A search of twice the effort from another seed, on 25 random pairs of this sort, ended over 0.1 eV lower for 8 of 129 structures and as much higher for 1 (by at most 1.2 eV, or 11% of that one's binding against free atoms). It found 6 forms that the first hadn't, and missed 3. With a denser mesh (and a metal one layer thicker) or a wider sheet, the binding per atom of 12 clusters of four against free atoms moved by at most 0.09 eV (2%). Heaped less flat moved by at most 0.11 eV (10% of its mean size), but for one case whose new search missed the lowest heap, by 2.0 eV.", "doubts": ["Some of these results are doubtful; see the notes after them."], "note": "Its flat form's atoms differ in height by 1.7 Å, so that form isn't a level layer.", "energies_eV": {"heaped less flat, for the whole cluster (positive if flat is lower)": {"r²SCAN+rVV10": 0.32, "PBEsol": 0.27, "rev-vdW-DF2": 0.24}, "binding per atom, against lone adatoms": {"r²SCAN+rVV10": 0.42, "PBEsol": 0.3, "rev-vdW-DF2": 0.46}, "binding of the last atom, against a lone adatom": {"r²SCAN+rVV10": 0.73, "PBEsol": 0.61, "rev-vdW-DF2": 0.74}, "energy per atom over the bulk metal": {"r²SCAN+rVV10": 1.38, "PBEsol": 1.16, "rev-vdW-DF2": 1.29}, "binding per atom, against free atoms": {"r²SCAN+rVV10": 2.75, "PBEsol": 2.92, "rev-vdW-DF2": 2.3}}, "agreement_on_the_sign": {"heaped less flat, for the whole cluster (positive if flat is lower)": "all 3 methods agree", "binding per atom, against lone adatoms": "all 3 methods agree"}, "reacted_over_the_lowest_intact_in_r²SCAN+rVV10_eV": -0.93, "structures_in_r²SCAN+rVV10": {"surface_cell_ang": [[10.87, 0.0], [0.0, 10.87]], "flat": {"shape": "planar", "raised_atoms": 0, "distances_between_neighbours_ang": [2.36, 2.36, 2.41], "each_atom's_nearest_in_the_slab_ang": ["Si 2.40, Si 2.48, Si 2.48", "Cl 2.40, Cl 2.40, Si 2.43, Si 2.52", "Cl 2.40, Cl 2.40, Si 2.43, Si 2.52"], "heights_over_the_clean_slab's_highest_atom_but_H_ang": [-2.54, -0.85, -0.85], "largest_move_of_a_slab_atom_but_H_ang": 0.5, "bader_charge_e": 0.46, "atoms'_Hirshfeld_moments_muB": [0.0, 0.0, 0.0], "moment_of_the_cell_muB": 0.0, "work_function_eV": 4.4, "binding_within_the_cluster_lifted_off_and_frozen_eV": 3.89, "binding_of_that_frozen_cluster_to_the_slab_eV": 4.37, "distance_to_its_periodic_image_ang": 9.3, "atoms_from_its_middle_ang": ["Cu -0.53 -0.53 -1.13", "Cu -0.59 1.12 0.56", "Cu 1.12 -0.59 0.56"], "nearest_slab_atoms_ang": ["Cl -2.69 0.66 1.63", "Cl 0.66 -2.69 1.62", "Cl 0.36 3.14 1.44", "Cl 3.14 0.36 1.44", "Si 0.44 0.44 -3.10", "Si 1.83 -0.97 -1.72", "Si -0.97 1.83 -1.72", "Si -2.88 0.99 -0.49", "Si 0.99 -2.88 -0.49", "Si 3.70 -0.09 -0.59", "Si -0.09 3.69 -0.59", "Si -2.25 -2.25 -2.96", "Si -3.70 -0.85 -1.70", "Si -0.85 -3.70 -1.70", "Si -0.93 -0.93 -4.43"]}, "heaped": {"shape": "planar", "raised_atoms": 1, "distances_between_neighbours_ang": [2.35, 2.36, 2.45], "each_atom's_nearest_in_the_slab_ang": ["Si 2.37, Si 2.38, Si 2.45", "Si 2.39, Si 2.39, Si 2.46, Si 2.51, Si 2.60", "Cl 2.23, Si 2.47"], "heights_over_the_clean_slab's_highest_atom_but_H_ang": [-1.98, -2.83, -0.79], "largest_move_of_a_slab_atom_but_H_ang": 0.6, "bader_charge_e": 0.14, "atoms'_Hirshfeld_moments_muB": [-0.1, -0.1, 0.0], "moment_of_the_cell_muB": -1.0, "highest_filled_and_lowest_empty_level_on_the_mesh_from_the_vacuum_eV": [-4.67, -4.6], "binding_within_the_cluster_lifted_off_and_frozen_eV": 3.9, "binding_of_that_frozen_cluster_to_the_slab_eV": 4.04, "distance_to_its_periodic_image_ang": 9.0, "atoms_from_its_middle_ang": ["Cu -0.97 -1.01 -0.11", "Cu 0.17 1.00 -0.96", "Cu 0.80 0.01 1.07"], "nearest_slab_atoms_ang": ["Cl 2.44 -1.05 2.15", "Si -2.25 0.65 -1.22", "Si 0.70 -2.28 -1.24", "Si -1.38 2.52 0.02", "Si 0.50 3.35 -1.25", "Si -0.76 -0.84 -2.55", "Si 2.52 -1.37 -0.04", "Si 1.94 1.86 -2.51", "Cl -1.01 2.19 2.05", "Si 0.60 0.51 -3.96", "Si -4.04 -0.32 -0.04", "Si -0.25 -4.08 -0.06", "Cl -3.49 -0.83 1.89", "Cl -0.76 -3.56 1.89", "Si 3.37 0.44 -1.26"]}, "reacted": {"shape": "planar", "distances_between_neighbours_ang": [2.51, 2.89], "each_atom's_nearest_in_the_slab_ang": ["Si 2.34, Si 2.36, Si 2.52, Si 2.52, Si 2.66, Si 2.67", "Si 2.24, Cl 2.27, Cl 2.38", "Cl 2.23, Si 2.30, Si 2.31"], "heights_over_the_clean_slab's_highest_atom_but_H_ang": [-2.73, -0.37, -0.34], "slab_bonds_parted": {"Cl–Si": 1, "Si–Si": 1}, "largest_move_of_a_slab_atom_but_H_ang": 1.37, "atoms'_Hirshfeld_moments_muB": [-0.1, -0.1, -0.2], "moment_of_the_cell_muB": -1.0, "highest_filled_and_lowest_empty_level_on_the_mesh_from_the_vacuum_eV": [-5.2, -4.94], "distance_to_its_periodic_image_ang": 9.0, "atoms_from_its_middle_ang": ["Cu 1.09 -1.08 -1.58", "Cu 0.48 -0.48 0.77", "Cu -1.57 1.56 0.81"], "nearest_slab_atoms_ang": ["Cl -0.56 0.55 2.52", "Si -0.52 0.52 -0.95", "Si -2.92 2.91 -0.49", "Si 2.62 -2.63 -0.73", "Cl 2.12 -2.12 1.30", "Si 3.56 -0.79 -1.97", "Si 0.79 -3.56 -1.97", "Si 2.15 0.63 -3.32", "Si -0.63 -2.15 -3.32", "Si 0.76 -0.77 -4.67", "Si 0.72 2.06 -2.13", "Si -2.06 -0.72 -2.13"]}}, "lone_adatom": {"binding_against_the_free_atom_eV": {"r²SCAN+rVV10": 2.33, "PBEsol": 2.62, "rev-vdW-DF2": 1.85}, "in_r²SCAN+rVV10": {"each_atom's_nearest_in_the_slab_ang": ["Si 2.38, Si 2.38, Si 2.39, Si 2.39, Si 2.41, Si 2.54"], "heights_over_the_clean_slab's_highest_atom_but_H_ang": [-3.39], "largest_move_of_a_slab_atom_but_H_ang": 0.08, "bader_charge_e": 0.0, "atoms'_Hirshfeld_moments_muB": [0.0], "moment_of_the_cell_muB": 0.0, "work_function_eV": 4.76}}, "free_atom's_unpaired_electrons": {"r²SCAN+rVV10": 1.0, "PBEsol": 1.0, "rev-vdW-DF2": 1.0, "HSE06+D3(BJ)": 1.0}, "bulk_metal_cohesive_energy_eV": {"r²SCAN+rVV10": 4.14, "PBEsol": 4.08, "rev-vdW-DF2": 3.6}, "clean_slab_in_r²SCAN+rVV10": {"band_edges_from_the_vacuum_on_a_2x2_mesh_through_Gamma_eV": [-6.15, -4.9]}, "other_runs": "Those of the lone adatom, the clean slab and the other references are in this pair's record of two atoms, and each smaller cluster's in its own.", "notes_on_the_results": {"doubts": ["The lone adatom lies 3.4 Å below the slab's highest atom but H, and so in the surface or a hollow of it.", "An atom of the flat cluster of 2 lies 1.0 Å below the slab's highest atom but H, and so in the surface or a hollow of it.", "An atom of the heaped cluster of 2 lies 3.2 Å below the slab's highest atom but H, and so in the surface or a hollow of it.", "An atom of the flat cluster lies 2.5 Å below the slab's highest atom but H, and so in the surface or a hollow of it.", "An atom of the heaped cluster lies 2.8 Å below the slab's highest atom but H, and so in the surface or a hollow of it.", "In r²SCAN+rVV10 the lone adatom has sunk into the surface, while 2 of the 3 atoms of the cluster that the energies use lie over 1.5 Å higher. So its bindings against lone adatoms include the cost of bringing those up, and don't say how atoms bind when they meet on top of the surface.", "With 2 and 3 Cu a reacted structure lies lower in r²SCAN+rVV10, so the intact ones that the energies use are only metastable."]}, "run_times": ["relaxations with a learned potential, and not DFT, 4 runs (83 atoms): 1 to 14 s each on one shared H100.", "search for a cluster's structures on the learned potential PET-MAD-S v1.6.0 (83 atoms): 428 s on 8 vCPUs (Intel Xeon).", "search for a cluster's structures on the learned potential PET-OMat-S v1.0.0 (83 atoms): 389 s on 8 vCPUs (Intel Xeon).", "r²SCAN+rVV10 points of a first look at a cluster, in the DFT code, 12 runs (83 atoms): 76 to 256 s each on 8 vCPUs (AMD EPYC, AMD EPYC 9755, Intel Xeon).", "r²SCAN+rVV10 points of a first look at a cluster (first steps chosen on PET-MAD-S v1.6.0, corrected to them), in the DFT code, 11 runs (83 atoms): 72 to 267 s each on 8 vCPUs (AMD EPYC, AMD EPYC 9755, Intel Xeon).", "r²SCAN+rVV10 points of a first look at a cluster (first steps chosen on PET-OMat-S v1.0.0, corrected to them), in the DFT code, 8 runs (83 atoms): 65 to 794 s each on 8 vCPUs (AMD EPYC, Intel Xeon).", "r²SCAN+rVV10 points that relax a cluster (first steps chosen on PET-MAD-S v1.6.0, corrected to them), in the DFT code, 7 runs (83 atoms): 42 to 189 s each on 8 vCPUs (AMD EPYC, AMD EPYC 9755, Intel Xeon).", "r²SCAN+rVV10 points that relax a cluster, in the DFT code (83 atoms): 237 s on 8 vCPUs (AMD EPYC).", "r²SCAN+rVV10 points that relax a cluster, with the search for lower states (first steps chosen on PET-MAD-S v1.6.0, corrected to them), in the DFT code, 4 runs (83 atoms): 232 to 379 s each on 16 vCPUs (AMD EPYC, Intel Xeon, Intel Xeon 6975P-C).", "r²SCAN+rVV10 points that relax a cluster, with the search for lower states (first steps chosen on PET-OMat-S v1.0.0, corrected to them), in the DFT code (83 atoms): 364 s on 16 vCPUs (Intel Xeon 6975P-C).", "search for a cluster's structures at the lone adatom's depth, on the learned potential PET-MAD-S v1.6.0, 3 runs (83 atoms): 72 to 104 s each on 16 vCPUs (Intel Xeon).", "search for a cluster's structures at the lone adatom's depth, on the learned potential PET-OMat-S v1.0.0, 3 runs (83 atoms): 63 to 102 s each on 16 vCPUs (AMD EPYC, Intel Xeon).", "r²SCAN+rVV10 points that relax a cluster (first steps chosen on PET-OMat-S v1.0.0, corrected to them), in the DFT code (83 atoms): 33 s on 8 vCPUs (AMD EPYC).", "r²SCAN+rVV10 points of a first look at a cluster (first steps chosen on PET-OMat-S v1.0.0, corrected to them), in the DFT code, 6 runs (83 atoms): 16 to 22 s each on one H100.", "r²SCAN+rVV10 points that relax a cluster (first steps chosen on PET-OMat-S v1.0.0, corrected to them), in the DFT code, 2 runs (83 atoms): 13 to 20 s each on one H100.", "r²SCAN+rVV10 points of a first look at a cluster (first steps chosen on PET-MAD-S v1.6.0, corrected to them), in the DFT code, 5 runs (83 atoms): 20 to 37 s each on one H100.", "PBEsol points that relax a cluster, with the search for lower states (first steps chosen on PET-MAD-S v1.6.0, corrected to them), in the DFT code, 2 runs (83 atoms): 142 to 247 s each on 16 vCPUs (AMD EPYC, Intel Xeon).", "rev-vdW-DF2 points that relax a cluster, with the search for lower states (first steps chosen on PET-MAD-S v1.6.0, corrected to them), in the DFT code, 2 runs (83 atoms): 197 to 470 s each on 16 vCPUs (AMD EPYC, Intel Xeon).", "r²SCAN+rVV10 single points of a cluster lifted off its slab, with the search for lower states, in the DFT code, 2 runs (3 atoms): 71 to 78 s each on 8 vCPUs (AMD EPYC).", "r²SCAN+rVV10 points that relax a cluster, with the search for lower states, in the DFT code, 2 runs (83 atoms): 49 s each on one H100."]}